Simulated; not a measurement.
{"interface": "coincidence interface of Ir(111) with Si-terminated 3C-SiC(111)", "series": ["Clean interfaces of Ir(111) with liners and caps", "Clean interfaces of conductors with Si-terminated 3C-SiC(111)"], "method": "Plane-wave PAW r²SCAN in our DFT code, at 0 K, with a smooth cutoff centred on 570 eV. The cell is a superlattice of 144 atoms and 77 Å², with no vacuum. The wire, Ir, has its own lattice, and its partner is strained to fit. The atoms and the period were relaxed with 3×3 k-points in the plane and 0.25 eV of Gaussian smearing. The works are from single points with 5×5 k-points and 0.2 eV, extrapolated to no smearing, each with a search for lower electronic states, magnetic ones included. The superlattice's k-points are staggered along z on purpose, for which our DFT code can warn of an asymmetric mesh. A parted cell has 13 Å of vacuum and a dipole correction, and was shaken and relaxed, with the atoms at the superlattice's second interface held. No reconstruction of a bare face was searched for. r²SCAN+rVV10, PBEsol and RPBE are single points on those structures, scaled to their own volumes of Ir.", "search": "The learned potentials PET-MAD-XS and PET-MAD proposed forms of a slab, in two independent searches. They made 50 relaxations and 96 short anneals, over translations of one crystal and over the number of Ir atoms at the interface. DFT's low forms then had 4 anneals of 20 ps on another learned potential. The orientation and the partner's termination were chosen, and not searched. The interface was kept sharp, so mixing and reaction weren't tried. r²SCAN relaxed 6 of the forms. The lowest (on the finer mesh, where several were close), or a more symmetric one within 0.03 eV of it, was closed into the superlattice, whose second interface is as cut. That was relaxed again when shaken, and with the potential's likeliest vacancies and extra Ir atoms. Nothing there was over 0.05 eV lower.", "known_errors": "On the same structures of nine interfaces with small repeats and no magnetic metal, two of them with compound wires, VASP's r²SCAN (with rVV10 for one), on other k-points, gave works of separation within 0.05 J/m², and within 1.4%, of our DFT code's. In 12 interfaces with elemental wires that were drawn at random, and in five on SiO2, further anneals of twice the length, from another seed, found no form over 0.05 eV lower. No conductor's thickness was tested. A real liner is often amorphous, off its formula, oxidised or mixed with the wire, and a small cell has no widely spaced misfit dislocations.", "lab_check": "This sort missed its lab check, of works of adhesion. Differences between pairs were off by 1.35 J/m², or 143% of their measured size. Ours was the weakest of the one to three interfaces that we calculated for a pair. Those are at 0 K, and their bare faces can be far more reactive than real ones, while most measurements were made hot.", "doubts": ["Some of these results are doubtful; see the notes after them."], "works": {"about": "The work of adhesion parts the two materials, and leaves a perfect face of Ir. It's also the work of separation. The last work parts the wire itself, and leaves its 12 nearest atoms in the cell on the partner, in the nearest minimum.", "work_of_adhesion_J_m2": {"r²SCAN": 4.42, "r²SCAN+rVV10": 5.03, "PBEsol": 4.77, "RPBE": 3.81}, "work_of_parting_within_the_wire_J_m2": {"r²SCAN": 4.22, "r²SCAN+rVV10": 5.08, "PBEsol": 4.83, "RPBE": 3.54}, "weaker_cut_by_the_works_of_separation_and_of_parting": {"within the wire": ["r²SCAN", "RPBE"], "neither, within 0.05 J/m²": ["r²SCAN+rVV10"], "between the materials": ["PBEsol"]}}, "r²SCAN": {"surface_cells_of_wire_and_partner": [4, 3], "angle_between_their_shortest_lattice_vectors_deg": 30.0, "wire_strain_percent": 0, "partner_principal_strains_percent": [1.9, 1.9], "wire_thickness_A": 13.2, "partner_thickness_A": 10.3, "wire_atoms_in_a_full_layer": 12, "wire_atoms_added_at_the_interface": 0, "wires_outer_layers": [{"atoms": 12, "spacing_from_the_partners_first_layer_A": 2.29}], "pairs_across_the_interface": {"Ir-C": {"shortest_A": 2.82}, "Ir-Si": {"shortest_A": 2.41, "within_3.02_A": {"pairs_per_nm2": 23.4, "mean_A": 2.69}}}, "layers": {"the wire's first layer": {"Ir": {"atoms": 12, "bader_charge_e": -0.38, "range_of_heights_A": 0.01}}, "the partner's first layer": {"Si": {"atoms": 9, "bader_charge_e": 2.54, "range_of_heights_A": 0.0}}, "the wire's middle": {"Ir": {"atoms": 24, "bader_charge_e": 0.0}}, "the partner's middle": {"C": {"atoms": 18, "bader_charge_e": -2.83}, "Si": {"atoms": 18, "bader_charge_e": 2.84}}}, "work_functions_of_the_bare_faces_eV": {"wire": 5.54}, "sum_of_the_sizes_of_the_atoms_moments_muB": {"joined": 0.0, "parted between the materials": 8.7, "parted within the wire": 6.7}, "with_more_or_fewer_of_the_wires_atoms": {"about": "These are on the relaxations' mesh, with atoms taken from or given to bulk Ir. The search's slabs have only about 8 Å of the wire, with a free face, and could slide and rebuild. The defects began in the wire's first two layers, and were relaxed with the period and the second interface held, so the two can differ.", "lowest_formation_energy_found_in_the_superlattice_eV": {"vacancy": 1.28, "extra atom": 3.81}, "lowest_slab_found_by_atoms_added_eV": {"-1": 1.37, "0": 0.0, "+1": 3.5}}}, "structure": {"about": "The superlattice's repeat, relaxed in r²SCAN, in Å. The interface is at z = 11.74, with the wire below it, and x is the wire's [-101].", "cell": [[5.437, 0.0, 0.0], [-2.719, 4.709, 0.0], [0.0, 0.0, 23.485]], "atoms": ["Ir 0.914 4.698 1.678", "Ir 2.266 2.335 1.745", "Ir -1.809 4.708 1.745", "Ir -0.435 2.342 1.745", "Ir 3.634 1.556 3.939", "Ir 2.270 3.913 3.939", "Ir -0.444 3.917 3.939", "Ir 0.914 1.559 3.967", "Ir 4.985 0.781 6.162", "Ir 0.923 3.131 6.162", "Ir 2.271 0.765 6.162", "Ir -1.805 3.129 6.201", "Ir 0.914 4.698 8.374", "Ir -1.801 4.707 8.388", "Ir -0.440 2.336 8.388", "Ir 2.263 2.343 8.388", "Ir 0.914 1.559 10.590", "Ir -0.418 3.868 10.602", "Ir 3.579 1.558 10.602", "Ir 2.298 3.960 10.602", "Si 2.804 1.557 12.886", "Si 2.685 4.632 12.886", "Si -0.030 3.197 12.886", "C 0.914 1.559 13.411", "C -1.805 3.129 13.591", "C 0.914 4.698 13.598", "Si 0.914 1.559 15.392", "Si -1.805 3.129 15.448", "Si 0.914 4.698 15.453", "C -0.890 1.562 16.048", "C -0.905 4.705 16.048", "C 1.818 3.120 16.048", "Si 1.818 3.122 17.938", "Si -0.892 1.561 17.938", "Si -0.903 4.703 17.938", "C -2.717 4.706 18.554", "C 0.017 3.130 18.554", "C 2.723 1.550 18.554", "Si 2.733 1.571 20.454", "Si -2.704 4.687 20.454", "Si -0.006 3.128 20.454", "C -1.805 3.129 20.968", "C 0.914 4.698 21.055", "C 0.914 1.559 21.086", "Ir 0.901 3.143 23.014", "Ir 2.292 0.778 23.014", "Ir 4.986 0.756 23.014", "Ir -1.805 3.129 23.057"]}, "notes_on_the_results": {"doubts": ["For the cell that is parted in the wire our DFT code warned of lost_moment (in PBEsol)."]}, "run_times": ["search for the interface's forms with the learned potentials PET-MAD-XS and PET-MAD, 2 runs (120 atoms): 659 to 774 s each on 16 vCPUs (AMD EPYC, Intel Xeon).", "r²SCAN relaxation of a bulk crystal, in our DFT code, 2 runs (4 to 8 atoms): 11 s each on 8 vCPUs (AMD EPYC).", "r²SCAN relaxation, in our DFT code, 18 runs (119 to 145 atoms): 10 to 58 s each on one H200.", "anneals by molecular dynamics, and relaxations with a learned potential, and not DFT (120 atoms): 398 s on one shared H100.", "search for the second interface's translation with the learned potential PET-MAD (144 atoms): 43 s on 8 vCPUs (AMD EPYC).", "search for vacancies and extra atoms with the learned potential PET-MAD (144 atoms): 138 s on 16 vCPUs (Intel Xeon).", "r²SCAN single point, in our DFT code, 4 runs (144 atoms): 51 to 117 s each on one H200.", "r²SCAN+rVV10 relaxation of a bulk crystal, in our DFT code (4 atoms): 14 s on 8 vCPUs (AMD EPYC).", "r²SCAN+rVV10 single point, in our DFT code, 3 runs (144 atoms): 45 to 110 s each on one H200.", "PBEsol relaxation of a bulk crystal, in our DFT code (4 atoms): 13 s on 8 vCPUs (AMD EPYC).", "PBEsol single point, in our DFT code, 3 runs (144 atoms): 31 to 88 s each on one H200.", "RPBE relaxation of a bulk crystal, in our DFT code (4 atoms): 10 s on 8 vCPUs (AMD EPYC).", "RPBE single point, in our DFT code, 3 runs (144 atoms): 28 to 88 s each on one H200.", "r²SCAN single point, in our DFT code (144 atoms): 78 s on one H100."]}